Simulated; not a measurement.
{"series": "Paramagnetic defects on a site of Hf in hafnon, HfSiO₄, at the charge -1", "what_changes": "what is there (a small v is a vacancy)", "about": "These values are gathered from the members' own records, and the series may have further members that aren't given here. A pair of members is compared in the methods that have both. The methods disagree on it if two put it in opposite orders, each by more than any stated margin, and it's otherwise too close to tell if one is within that margin. Signs are counted likewise. A percentage is null where the mean size is within the margin. Agreement between methods doesn't show that they're right.", "quantities": [{"quantity": "the principal hyperfine coupling of ¹⁷⁷Hf, for the shell and along the axis where it's largest in HSE06, in MHz", "methods_and_checks": ["These are calculated by DFT in VASP, in HSE06, a dielectric-dependent PBE0, r²SCAN and PBEsol, all at HSE06's static structure, with no spin–orbit coupling. Even in the hybrids, a small isotropic part can be off by tens of per cent or more for that reason, as each record's tests on radicals show. Each cell has one k-point. For the same spin density a coupling goes as 1/S. Against measured couplings, HSE06's median error in size was 7% for nuclei other than transition-metal guests' own, which passed our check, and 39% for those, which missed it: d³ and d⁵ ions were too small, and the d⁷ and d⁸ ions of Co, Ni and Cu too large."], "members": [{"member": "Co_Hf, S = 2", "HSE06": -1.49, "DD-PBE0": -1.48, "r²SCAN": -1.66, "PBEsol": -1.34}, {"member": "Cu_Hf, S = 1", "note": "the PAW file's error in its metal's a is large", "HSE06": -3.88, "DD-PBE0": -3.88, "r²SCAN": -4.12, "PBEsol": -3.6}, {"member": "Fe_Hf, S = 5/2", "HSE06": -0.89, "DD-PBE0": -0.88, "r²SCAN": -1.07, "PBEsol": -1.0}, {"member": "Ge_Hf, S = 1/2", "note": "never the lowest charge", "HSE06": 3.42, "DD-PBE0": 3.33, "r²SCAN": 3.83, "PBEsol": 4.88}, {"member": "Mn_Hf, S = 2", "HSE06": 0.86, "DD-PBE0": 0.85, "r²SCAN": 0.81, "PBEsol": 0.88}, {"member": "Ni_Hf, S = 3/2", "note": "the PAW file's error in its metal's a is large", "HSE06": -2.83, "DD-PBE0": -2.83, "r²SCAN": -2.95, "PBEsol": -2.53}, {"member": "Si_Hf, S = 1/2", "HSE06": 2.51, "DD-PBE0": 2.45, "r²SCAN": 2.67, "PBEsol": 3.69}, {"member": "Sn_Hf, S = 1/2", "note": "never the lowest charge", "HSE06": 3.22, "DD-PBE0": 3.15, "r²SCAN": 3.47, "PBEsol": 4.53}, {"member": "V_Hf, S = 1", "HSE06": 3.38, "DD-PBE0": 3.32, "r²SCAN": 3.51, "PBEsol": 4.37}, {"member": "Zn_Hf, S = 1/2", "note": "never the lowest charge", "HSE06": -15.8, "DD-PBE0": -15.9, "r²SCAN": -15.1, "PBEsol": -11.5}, {"member": "v_Hf, S = 1/2", "note": "never the lowest charge", "HSE06": -13.1, "DD-PBE0": -13.1, "r²SCAN": -13.1, "PBEsol": -11.2}], "agreement": {"margin": 1.0, "all methods": {"on_each_member's_sign": {"agree": 9, "disagree": 0, "too_close_to_tell": 2}, "on_each_pair's_order": {"agree": 47, "disagree": 0, "too_close_to_tell": 8}}, "DD-PBE0 against HSE06": {"on_each_member's_sign": {"agree": 9, "disagree": 0, "too_close_to_tell": 2}, "on_each_pair's_order": {"agree": 48, "disagree": 0, "too_close_to_tell": 7}, "mean_difference": -0.0336, "mean_absolute_difference_as_percent_of_the_mean_size": 0.8, "mean_absolute_difference_in_changes_between_members_as_percent_of_their_mean_size": 0.7}, "r²SCAN against HSE06": {"on_each_member's_sign": {"agree": 9, "disagree": 0, "too_close_to_tell": 2}, "on_each_pair's_order": {"agree": 48, "disagree": 0, "too_close_to_tell": 7}, "mean_difference": 0.0809, "mean_absolute_difference_as_percent_of_the_mean_size": 4.7, "mean_absolute_difference_in_changes_between_members_as_percent_of_their_mean_size": 4.6}, "PBEsol against HSE06": {"on_each_member's_sign": {"agree": 9, "disagree": 0, "too_close_to_tell": 2}, "on_each_pair's_order": {"agree": 47, "disagree": 0, "too_close_to_tell": 8}, "mean_difference": 1.07, "mean_absolute_difference_as_percent_of_the_mean_size": 23.4, "mean_absolute_difference_in_changes_between_members_as_percent_of_their_mean_size": 18.6}}}, {"quantity": "the principal hyperfine coupling of ¹⁷O, for the shell and along the axis where it's largest in HSE06, in MHz", "methods_and_checks": ["These are calculated by DFT in VASP, in HSE06, a dielectric-dependent PBE0, r²SCAN and PBEsol, all at HSE06's static structure, with no spin–orbit coupling. Even in the hybrids, a small isotropic part can be off by tens of per cent or more for that reason, as each record's tests on radicals show. Each cell has one k-point. For the same spin density a coupling goes as 1/S. Against measured couplings, HSE06's median error in size was 7% for nuclei other than transition-metal guests' own, which passed our check, and 39% for those, which missed it: d³ and d⁵ ions were too small, and the d⁷ and d⁸ ions of Co, Ni and Cu too large."], "members": [{"member": "Co_Hf, S = 2", "HSE06": -27.8, "DD-PBE0": -27.7, "r²SCAN": -30.4, "PBEsol": -28.3}, {"member": "Cu_Hf, S = 1", "note": "the PAW file's error in its metal's a is large", "HSE06": -72.0, "DD-PBE0": -72.7, "r²SCAN": -71.8, "PBEsol": -60.8}, {"member": "Fe_Hf, S = 5/2", "HSE06": -18.8, "DD-PBE0": -18.7, "r²SCAN": -20.7, "PBEsol": -19.7}, {"member": "Ge_Hf, S = 1/2", "note": "never the lowest charge", "HSE06": -128.0, "DD-PBE0": -130.0, "r²SCAN": -128.0, "PBEsol": -116.0}, {"member": "Mn_Hf, S = 2", "HSE06": -12.5, "DD-PBE0": -12.4, "r²SCAN": -14.0, "PBEsol": -13.8}, {"member": "Ni_Hf, S = 3/2", "note": "the PAW file's error in its metal's a is large", "HSE06": -38.7, "DD-PBE0": -38.5, "r²SCAN": -41.8, "PBEsol": -40.4}, {"member": "Si_Hf, S = 1/2", "HSE06": -108.0, "DD-PBE0": -109.0, "r²SCAN": -114.0, "PBEsol": -105.0}, {"member": "Sn_Hf, S = 1/2", "note": "never the lowest charge", "HSE06": -124.0, "DD-PBE0": -126.0, "r²SCAN": -126.0, "PBEsol": -115.0}, {"member": "Ti_Hf, S = 1/2", "note": "the PAW file's error in its metal's a is large", "HSE06": 7.55, "DD-PBE0": 7.39, "r²SCAN": 5.08, "PBEsol": 9.31}, {"member": "V_Hf, S = 1", "HSE06": -10.4, "DD-PBE0": -10.3, "r²SCAN": -12.1, "PBEsol": -12.1}, {"member": "Zn_Hf, S = 1/2", "note": "never the lowest charge", "HSE06": -280.0, "DD-PBE0": -286.0, "r²SCAN": -275.0, "PBEsol": -169.0}, {"member": "v_Hf, S = 1/2", "note": "never the lowest charge", "HSE06": -301.0, "DD-PBE0": -305.0, "r²SCAN": -323.0, "PBEsol": -196.0}], "agreement": {"margin": 1.0, "all methods": {"on_each_member's_sign": {"agree": 12, "disagree": 0}, "on_each_pair's_order": {"agree": 65, "disagree": 0, "too_close_to_tell": 1}}, "DD-PBE0 against HSE06": {"on_each_member's_sign": {"agree": 12, "disagree": 0}, "on_each_pair's_order": {"agree": 66, "disagree": 0}, "mean_difference": -1.27, "mean_absolute_difference_as_percent_of_the_mean_size": 1.5, "mean_absolute_difference_in_changes_between_members_as_percent_of_their_mean_size": 1.8}, "r²SCAN against HSE06": {"on_each_member's_sign": {"agree": 12, "disagree": 0}, "on_each_pair's_order": {"agree": 66, "disagree": 0}, "mean_difference": -3.17, "mean_absolute_difference_as_percent_of_the_mean_size": 4.3, "mean_absolute_difference_in_changes_between_members_as_percent_of_their_mean_size": 5.1}, "PBEsol against HSE06": {"on_each_member's_sign": {"agree": 12, "disagree": 0}, "on_each_pair's_order": {"agree": 65, "disagree": 0, "too_close_to_tell": 1}, "mean_difference": 20.6, "mean_absolute_difference_as_percent_of_the_mean_size": 23.0, "mean_absolute_difference_in_changes_between_members_as_percent_of_their_mean_size": 32.1}}}, {"quantity": "the principal hyperfine coupling of ²⁹Si, for the shell and along the axis where it's largest in HSE06, in MHz", "methods_and_checks": ["These are calculated by DFT in VASP, in HSE06, a dielectric-dependent PBE0, r²SCAN and PBEsol, all at HSE06's static structure, with no spin–orbit coupling. Even in the hybrids, a small isotropic part can be off by tens of per cent or more for that reason, as each record's tests on radicals show. Each cell has one k-point. For the same spin density a coupling goes as 1/S. Against measured couplings, HSE06's median error in size was 7% for nuclei other than transition-metal guests' own, which passed our check, and 39% for those, which missed it: d³ and d⁵ ions were too small, and the d⁷ and d⁸ ions of Co, Ni and Cu too large."], "members": [{"member": "Co_Hf, S = 2", "HSE06": -4.95, "DD-PBE0": -4.91, "r²SCAN": -5.5, "PBEsol": -6.22}, {"member": "Cu_Hf, S = 1", "note": "the PAW file's error in its metal's a is large", "HSE06": 11.9, "DD-PBE0": 12.1, "r²SCAN": 11.7, "PBEsol": 10.2}, {"member": "Fe_Hf, S = 5/2", "HSE06": -3.36, "DD-PBE0": -3.31, "r²SCAN": -3.76, "PBEsol": -4.36}, {"member": "Ge_Hf, S = 1/2", "note": "never the lowest charge", "HSE06": -23.8, "DD-PBE0": -23.7, "r²SCAN": -24.5, "PBEsol": -25.2}, {"member": "Mn_Hf, S = 2", "HSE06": -3.07, "DD-PBE0": -3.0, "r²SCAN": -3.61, "PBEsol": -4.05}, {"member": "Ni_Hf, S = 3/2", "note": "the PAW file's error in its metal's a is large", "HSE06": 6.49, "DD-PBE0": 6.51, "r²SCAN": 6.75, "PBEsol": 5.85}, {"member": "Si_Hf, S = 1/2", "HSE06": -2725.0, "DD-PBE0": -2742.0, "r²SCAN": -2696.0, "PBEsol": -2568.0}, {"member": "Sn_Hf, S = 1/2", "note": "never the lowest charge", "HSE06": -18.9, "DD-PBE0": -18.8, "r²SCAN": -19.7, "PBEsol": -20.6}, {"member": "Ti_Hf, S = 1/2", "note": "the PAW file's error in its metal's a is large", "HSE06": -1.69, "DD-PBE0": -1.68, "r²SCAN": -1.84, "PBEsol": -1.6}, {"member": "V_Hf, S = 1", "HSE06": -2.25, "DD-PBE0": -2.22, "r²SCAN": -2.37, "PBEsol": -2.29}, {"member": "Zn_Hf, S = 1/2", "note": "never the lowest charge", "HSE06": 29.3, "DD-PBE0": 29.6, "r²SCAN": 29.1, "PBEsol": 22.8}, {"member": "v_Hf, S = 1/2", "note": "never the lowest charge", "HSE06": 34.3, "DD-PBE0": 34.4, "r²SCAN": 34.6, "PBEsol": 27.9}], "agreement": {"margin": 1.0, "all methods": {"on_each_member's_sign": {"agree": 12, "disagree": 0}, "on_each_pair's_order": {"agree": 63, "disagree": 0, "too_close_to_tell": 3}}, "DD-PBE0 against HSE06": {"on_each_member's_sign": {"agree": 12, "disagree": 0}, "on_each_pair's_order": {"agree": 63, "disagree": 0, "too_close_to_tell": 3}, "mean_difference": -1.33, "mean_absolute_difference_as_percent_of_the_mean_size": 0.6, "mean_absolute_difference_in_changes_between_members_as_percent_of_their_mean_size": 0.6}, "r²SCAN against HSE06": {"on_each_member's_sign": {"agree": 12, "disagree": 0}, "on_each_pair's_order": {"agree": 63, "disagree": 0, "too_close_to_tell": 3}, "mean_difference": 2.16, "mean_absolute_difference_as_percent_of_the_mean_size": 1.2, "mean_absolute_difference_in_changes_between_members_as_percent_of_their_mean_size": 1.1}, "PBEsol against HSE06": {"on_each_member's_sign": {"agree": 12, "disagree": 0}, "on_each_pair's_order": {"agree": 63, "disagree": 0, "too_close_to_tell": 3}, "mean_difference": 11.3, "mean_absolute_difference_as_percent_of_the_mean_size": 6.2, "mean_absolute_difference_in_changes_between_members_as_percent_of_their_mean_size": 6.0}}}]}